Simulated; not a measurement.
{"formula": "Ca3La4O9", "space_group": "R3", "property": "dielectric response", "method": {"name": "r²SCAN perturbation theory, at 0 K", "program": "dft", "known_error": "In our tests against measurements, in r²SCAN, electronic permittivities of main-group and closed-shell compounds were typically 4% too high (65 crystals)."}, "notes": ["The indices and the reflectance, at normal incidence, hold well below the gap and above the vibrations, and the polarisability is by Clausius and Mossotti's relation. A single permittivity is a mean over directions, and the single index and the reflectance follow from the mean electronic permittivity. The principal indices are listed lowest first, and the birefringence is their spread.", "Tensors have x along a and y in the plane of a and b, and a Born tensor is that of the atom at its site's listed position, with a row for each direction of the field. An element's sites are numbered in the structure's order.", "The listed frequencies are harmonic, at Γ and transverse, with each degenerate set given once, and a negative one is imaginary. Stability away from Γ wasn't calculated.", "The remaining notes are on the crystal's structure and ground state.", "The gap in r²SCAN is typically 20 to 30% too narrow, by our tests."], "caution": "Some of these results are doubtful; see the notes after them.", "values": {"static_permittivity": null, "electronic_permittivity": 3.82, "ionic_permittivity": null, "refractive_index": 1.95, "principal_refractive_indices": [1.938, 1.963, 1.963], "birefringence": 0.026, "reflectance_below_the_gap": 0.104, "electronic_polarisability_Å3_per_formula_unit": 32.3, "static_permittivity_tensor": null, "electronic_permittivity_tensor": [[3.86, 0, 0], [0, 3.86, 0], [0, 0, 3.76]], "born_charges_e": [{"site": "Ca1", "mean": 2.38, "tensor": [[2.47, 0.1, 0], [-0.1, 2.47, 0], [0, 0, 2.2]]}, {"site": "Ca2", "mean": 2.34, "tensor": [[2.52, -0.06, 0], [0.06, 2.52, 0], [0, 0, 1.96]]}, {"site": "Ca3", "mean": 2.32, "tensor": [[2.49, -0.06, 0], [0.06, 2.49, 0], [0, 0, 1.98]]}, {"site": "La1", "mean": 4.1, "tensor": [[3.83, -0.29, 0], [0.29, 3.83, 0], [0, 0, 4.64]]}, {"site": "La2", "mean": 3.85, "tensor": [[3.73, -0.17, 0], [0.17, 3.73, 0], [0, 0, 4.1]]}, {"site": "La3", "mean": 3.81, "tensor": [[4.14, 0.15, 0], [-0.15, 4.14, 0], [0, 0, 3.16]]}, {"site": "La4", "mean": 4.07, "tensor": [[4.1, 0.32, 0], [-0.32, 4.1, 0], [0, 0, 4.01]]}, {"site": "O1", "mean": -2.58, "tensor": [[-2.82, -0.51, 0.32], [-0.5, -2.47, 0.68], [0.23, 0.58, -2.45]]}, {"site": "O2", "mean": -2.53, "tensor": [[-2.18, -0.03, -0.2], [-0.04, -2.96, -0.84], [-0.18, -0.88, -2.45]]}, {"site": "O3", "mean": -2.51, "tensor": [[-2.72, 0.45, -0.51], [0.45, -2.37, 0.63], [-0.47, 0.59, -2.45]]}], "infrared_active_frequencies_cm-1": [-83, 41, 67, 99, 109, 111, 118, 137, 165, 168, 198, 208, 211, 219, 251, 257, 270, 281, 311, 334, 356, 366, 366, 392, 392, 404, 407, 464, 566, 602], "permittivity_that_each_adds": null, "other_optical_frequencies_cm-1": [], "highest_polar_longitudinal_frequency_cm-1": 603}, "structure": {"cell": {"a": 6.029, "c": 26.612}, "sites": [["Ca", "3a", 0, 0, 0], ["Ca", "3a", 0, 0, 0.1808], ["Ca", "3a", 0, 0, 0.5635], ["La", "3a", 0, 0, 0.3064], ["La", "3a", 0, 0, 0.4365], ["La", "3a", 0, 0, 0.7376], ["La", "3a", 0, 0, 0.8722], ["O", "9b", 0.0229, 0.6668, 0.036], ["O", "9b", 0.0269, 0.3381, 0.9225], ["O", "9b", 0.0233, 0.6948, 0.4857]], "relaxed_in": "r²SCAN", "starting_structure": "a guess, made by putting other elements into a known structure and scaling its cell"}, "ground_state": {"method": "r²SCAN", "program": "dft", "energy_above_hull_meV_per_atom": 186, "magnetic_order": "none"}, "notes_on_the_results": {"notes": ["The static permittivity is too unsure to count as a result. A vibration at Γ is imaginary, at 83i cm⁻¹, so in r²SCAN the crystal would distort, unless zero-point motion or heat holds it. The ions' response holds only at a minimum. From the electrons and the real vibrations alone, the static permittivity would be 15.2 in the plane of a and b and 35.3 along c, with a mean of 21.9. That leaves out a polar vibration that came out imaginary or at zero, so a real crystal's value may be far higher for a field along that vibration's dipole.", "The lowest optical vibration's kinetic energy is 81% O and 13% Ca, and the highest one's 97% O.", "By site, the lowest vibration's kinetic energy is 59% O2 and 19% O3.", "The remaining notes are on the crystal's structure and ground state.", "The crystal's relaxation moved far from the starting structure."]}, "run_times": {"this_property": ["r²SCAN DFPT Γ-point phonons, permittivity and Born charges with their ground state (16 atoms, 32 k-points, further k-points of its own for the field's response): 35 s on 16 vCPUs (AMD EPYC)."]}}